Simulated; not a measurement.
{"material": "amorphous As₅Ge₅Si₅Te₈₅", "family": "chalcogenide glasses", "design": {"Ge": 5, "As": 5, "Sb": 0, "Si": 5, "Ga": 0, "chalcogens": {"Te": 100}}, "nominal_atomic_percent": {"As": 5, "Ge": 5, "Si": 5, "Te": 85.0}, "method": "One small cell of this glass, which a learned potential quenched from the melt. r²SCAN-D3 in the DFT code relaxed the atoms without spin, in a cell whose volume the potential had set, and HSE06 was run on the result. A gap lies between a cell's highest filled and lowest empty levels at Γ. The gap without tail states leaves about four orbitals per hundred atoms out of each band. The formation energy is from the elements' crystals, with no correction. The quench is many orders of magnitude faster than any real melt's, and the glass has no hydrogen or pores, so a deposited film may be denser or lighter. This composition may crystallise or unmix when it is really melted. In tests r²SCAN-D3 lowered the potential's resting cells by 20 to 75 meV/atom, so the potential's structures are approximate.", "check_against_measurements": "None of these values has been checked against measurements.", "atoms_in_the_cell": {"As": 4, "Ge": 4, "Si": 4, "Te": 68}, "shows_crystalline_order": false, "formation_energy_ev_per_atom": 0.092, "r2scan_gap_ev": 0.546, "r2scan_gap_without_tail_states_ev": 0.93, "hse06_gap_ev": 0.818, "hse06_gap_without_tail_states_ev": 1.285, "relaxation": {"converged": true, "steps": 29, "energy_change_ev": -3.566, "largest_force_left_ev_per_angstrom": 0.068}, "structure_from_the_learned_potential": {"cubic_cell_side_angstrom": 14.187, "positions_angstrom": {"As": [[11.151, 0.235, 11.791], [6.386, 1.682, 10.973], [1.47, 0.055, 3.553], [11.011, 1.234, 7.907]], "Ge": [[4.261, 10.935, 8.193], [7.203, 0.88, 5.536], [2.08, 8.243, 9.769], [5.187, 3.689, 3.844]], "Si": [[1.634, 2.426, 3.112], [7.146, 11.22, 5.358], [5.27, 9.545, 11.632], [4.229, 2.712, 11.21]], "Te": [[7.573, 13.167, 3.795], [12.171, 13.606, 1.269], [9.087, 5.411, 0.052], [4.673, 10.735, 5.619], [12.482, 10.122, 9.632], [8.977, 9.227, 11.827], [11.259, 13.266, 9.429], [8.229, 9.387, 3.935], [10.46, 2.688, 11.089], [2.824, 9.874, 2.048], [13.833, 5.422, 1.636], [13.717, 0.675, 12.296], [4.842, 6.183, 4.532], [11.861, 10.884, 12.208], [11.743, 5.571, 3.491], [0.274, 4.777, 11.045], [2.921, 12.286, 0.74], [9.111, 8.506, 7.372], [3.146, 13.051, 11.238], [8.411, 11.525, 7.524], [5.86, 11.903, 12.363], [10.094, 6.491, 10.295], [12.109, 7.678, 13.386], [3.961, 13.695, 2.948], [3.631, 3.21, 1.777], [7.406, 5.706, 10.44], [8.067, 0.357, 0.015], [1.715, 10.582, 8.587], [10.086, 1.191, 1.732], [5.556, 6.892, 1.941], [4.774, 1.842, 5.645], [1.852, 5.079, 13.256], [1.455, 3.977, 5.106], [10.193, 7.758, 1.268], [13.398, 2.358, 8.36], [1.503, 14.134, 6.18], [7.353, 3.202, 9.032], [4.418, 5.096, 12.068], [3.231, 1.193, 12.976], [0.278, 11.39, 13.2], [13.733, 7.53, 10.444], [4.763, 13.411, 8.94], [7.597, 3.485, 2.823], [10.851, 11.154, 1.482], [5.828, 9.627, 2.272], [9.003, 2.753, 5.098], [11.315, 3.941, 13.423], [11.471, 14.185, 5.572], [13.328, 8.005, 6.745], [0.624, 0.28, 9.774], [11.095, 9.296, 5.516], [7.159, 2.835, 13.232], [11.011, 4.986, 8.051], [6.767, 7.901, 12.92], [5.675, 8.974, 9.218], [2.178, 6.599, 7.561], [9.059, 5.811, 6.299], [13.118, 9.802, 3.043], [4.376, 5.049, 8.132], [8.428, 11.373, 13.657], [7.867, 0.149, 7.967], [0.865, 8.375, 4.62], [0.229, 8.903, 0.539], [12.875, 3.813, 5.436], [13.482, 12.439, 6.28], [2.957, 2.794, 9.03], [2.976, 8.87, 12.321], [13.848, 2.623, 1.542]]}}, "structure_relaxed_by_dft": {"cubic_cell_side_angstrom": 14.187, "positions_angstrom": {"As": [[10.971, 0.233, 11.979], [6.364, 1.499, 10.956], [1.566, 0.224, 3.227], [10.839, 1.298, 7.891]], "Ge": [[4.036, 10.839, 8.052], [7.236, 0.644, 5.424], [1.693, 8.239, 9.893], [5.162, 3.705, 4.051]], "Si": [[1.614, 2.643, 3.094], [7.023, 11.102, 5.426], [5.405, 9.411, 11.216], [4.171, 2.442, 11.109]], "Te": [[7.697, 12.877, 3.736], [11.945, 14.041, 1.751], [8.638, 5.142, 14.107], [4.5, 11.113, 5.508], [12.513, 10.451, 10.212], [9.317, 9.194, 11.561], [10.872, 13.434, 9.561], [8.031, 8.988, 4.387], [10.436, 2.7, 11.169], [3.58, 9.828, 1.499], [13.707, 5.738, 2.097], [13.629, 0.766, 12.29], [4.56, 6.098, 4.947], [12.138, 11.044, 12.923], [11.432, 5.696, 3.787], [0.245, 4.85, 11.016], [4.082, 12.413, 0.601], [10.148, 8.778, 7.02], [2.474, 12.609, 11.093], [8.416, 11.359, 7.514], [6.2, 11.819, 11.599], [10.006, 6.051, 10.386], [12.354, 7.303, 0.102], [4.12, 13.897, 2.898], [3.67, 3.475, 1.883], [7.255, 5.504, 10.082], [8.266, 0.362, 14.15], [1.481, 10.615, 8.753], [9.629, 1.272, 2.213], [4.864, 6.637, 2.199], [4.822, 1.707, 5.674], [1.801, 4.609, 13.204], [1.148, 4.102, 5.133], [9.934, 7.404, 1.243], [13.212, 2.362, 8.348], [1.525, 0.018, 5.849], [7.313, 2.977, 8.953], [4.397, 4.796, 12.084], [3.171, 0.77, 12.741], [0.299, 12.39, 13.612], [13.499, 7.624, 10.799], [4.199, 13.317, 8.968], [7.582, 3.857, 3.061], [11.115, 11.421, 1.884], [6.58, 8.912, 2.031], [8.739, 2.843, 5.375], [10.97, 3.725, 13.638], [11.31, 14.159, 5.668], [13.696, 7.933, 6.18], [0.373, 0.311, 9.681], [11.817, 9.522, 4.738], [6.771, 2.597, 13.341], [11.003, 4.996, 7.994], [6.997, 7.833, 12.377], [5.543, 8.846, 8.785], [2.146, 6.658, 7.832], [9.177, 6.247, 6.347], [14.13, 10.604, 3.169], [4.341, 4.965, 8.174], [8.354, 11.225, 13.237], [7.226, 13.871, 7.814], [1.637, 9.033, 4.792], [0.902, 9.647, 0.641], [12.589, 3.486, 5.113], [13.507, 12.575, 6.094], [2.904, 2.659, 8.916], [3.143, 8.574, 12.074], [13.893, 3.004, 1.425]]}}, "run_times": ["a learned potential's quench at 0.5 K/ps in LAMMPS, 4 melts to a run, 4 runs (400 atoms): 4,017 to 5,995 s each on 4 vCPUs (AMD EPYC).", "a learned potential's quench of 6 small cells in LAMMPS (80 atoms): 265 s on 4 vCPUs (AMD EPYC).", "r²SCAN-D3 relaxation, 6 runs (80 atoms): 149 to 607 s each on 16 vCPUs (AMD EPYC, Intel Xeon).", "r²SCAN-D3 single point, 6 runs (80 atoms): 10 to 29 s each on 16 vCPUs (AMD EPYC, Intel Xeon).", "HSE06 single point, 6 runs (80 atoms): 39 to 86 s each on 16 vCPUs (AMD EPYC, Intel Xeon)."]}